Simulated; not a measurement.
{"material": "P31c Si₃N₄(10-10) on F-43m ZnS(110)", "family": "junctions of semiconductors and insulators", "design": {"substrate": "ZnS", "film": "Si3N4 P31c", "fit": 1}, "method": "One abrupt interface between two stoichiometric slabs in vacuum, at 0 K, with the film strained to the substrate. Indices are on the axes of each space group's standard setting. Each crystal was relaxed beforehand in r²SCAN+rVV10 in VASP. The learned potential PET-MAD ranked its faces and endings, and with D3 chose the arrangement, and but for magnetic metals and some other magnets set the film's thinning and inner displacements and each slab's far face, which DFT holds as they are. r²SCAN+rVV10 in our DFT code (PAW, 480 eV, dipole correction) relaxed up to 6 Å on each side of the interface, and the same atoms of each slab alone, for up to three pairs of endings. The values are those of the pair with the highest work of separation less the cost of its two cuts, which is the potential's less what the bare slabs gain in DFT. Band edges are those of the unstrained bulk crystals in HSE06, plus any spin–orbit shift from r²SCAN in VASP, lined up by the atoms' potentials in each slab's middle, and followed to the interface along any field there.", "check_against_measurements": {"summary": "The valence offsets were compared with published measurements on 103 pairs, whatever face was measured, and the conduction offsets on 40, many of them derived from measured gaps. They were 0.91 and 0.93 eV off (root mean square). Half of the valence offsets were within 0.38 eV, but 19 missed by over 1 eV, and the worst by 3.9 eV. Sorted afterwards, those with a face that is said to be made neutral by a partly filled plane, or with a warning of a field, did no better than predicting no change, and those with a gap of over 6 eV were about 1.2 eV off. The work and the dipole are unchecked. About a fifth of the library was added after this comparison: most of its magnets, ordered alloys and semimetals, every crystal of over 24 atoms, and those with Pr, Nd or a noble gas.", "properties": {"valence offset": {"bar": "missed, with a mean error in a change of 0.92 eV, against a bar of 0.35 and 1.76 for predicting no change", "least_change_taken_as_resolved": "0.95 eV"}, "conduction offset": {"bar": "missed, with a mean error in a change of 0.70 eV, against a bar of 0.35 and 1.42 for predicting no change", "least_change_taken_as_resolved": "0.95 eV"}}}, "known_limit": "Our DFT code often warns that a k-mesh, which is shifted off Γ, lacks the crystal's symmetry. For 107 bulk crystals with that warning, the HSE06 gaps were within 0.1 eV of VASP's. Its effect on the slabs is untested.", "warnings": ["Only those faces of Si₃N₄ that have small cells were tried, so it may have one of lower energy.", "Nothing tests how far the two crystals would react in time, or whether this interface could be grown. Other faces, endings or oxygen contents can give very different values."], "caution": "Some of these results are doubtful; see the notes after them.", "substrate": {"formula": "ZnS", "space_group": "F-43m", "lattice_lengths_A": [5.37, 5.37, 5.37], "face": "(110)", "cells_in_the_ending": 1, "outer_planes_before_relaxing": "ZnS, ZnS at 1.9 Å", "on_the_relaxed_bare_face": "each element's outermost atom lies at a depth of 0.0 Å for S and 0.6 Å for Zn", "hse06_gap_eV": 3.4, "r2scan_rvv10_gap_without_spin_orbit_coupling_eV": 2.7, "spin_orbit_coupling_included": true, "bare_ionisation_energy_eV": 6.79, "bare_electron_affinity_eV": 3.39}, "film": {"formula": "Si3N4", "space_group": "P31c", "lattice_lengths_A": [7.744, 7.744, 5.614], "face": "(10-10)", "cells_in_the_ending": 1, "outer_planes_before_relaxing": "Si, SiN at 0.7 Å, N₄ at 1.2 Å, Si at 1.7 Å (the cut goes through a plane of Si₂, and leaves it partly filled, with Si)", "on_the_relaxed_bare_face": "each element's outermost atom lies at a depth of 0.0 Å for Si and 0.1 Å for N", "note": "The lattice lengths are the unstrained crystal's, and the bare levels the strained film's.", "hse06_gap_eV": 6.14, "r2scan_rvv10_gap_without_spin_orbit_coupling_eV": 5.31, "spin_orbit_coupling_included": false, "bare_ionisation_energy_eV": 6.35, "bare_electron_affinity_eV": 0.21}, "fit": "1 cell of Si₃N₄(10-10) on 2 of ZnS(110), with [0001] along [001], in 40.8 Å² and 124 atoms; the film is strained by −1.9% and −4.3% in the plane and +2.0% along its normal", "values": {"valence_offset_eV": -0.5, "conduction_offset_eV": 2.24, "work_of_separation_J_per_m2": 1.74, "shortest_distance_across_A": 1.98, "interface_dipole_eV": -0.94, "alignment": "straddling (type I), with the lower conduction edge in ZnS and the higher valence edge in ZnS"}, "standard_errors": {}, "definitions": {"valence_offset_eV": "The film's valence edge less the substrate's.", "conduction_offset_eV": "The film's conduction edge less the substrate's.", "work_of_separation_J_per_m2": "The energy to part the interface into two relaxed slabs, with the film still strained.", "shortest_distance_across_A": "The shortest distance between an atom of the substrate and one of the film.", "interface_dipole_eV": "How far joining raises the film's levels against the substrate's, from where a common vacuum level puts them."}, "search": ["the learned potential PET-MAD, with D3's dispersion, relaxed 32 placings of 2 pairs of endings, and has a work of separation of 1.83 J/m² for this one", "ZnS ends, before relaxing and in one cell of its face, in ZnS, ZnS at 1.9 Å", "Si₃N₄ ends, before relaxing and in one cell of its face, in Si, SiN at 0.7 Å, N₄ at 1.2 Å, Si at 1.7 Å (the cut goes through a plane of Si₂, and leaves it partly filled, with Si)"], "other_endings": ["in the same DFT with Si₃N₄ ending in N₂, Si₂N at 0.5 Å, Si at 1.1 Å, Si at 1.7 Å (the cut goes through a plane of N₄, and leaves it partly filled, with N₂), which ranks 0.41 J/m² behind: valence offset −0.95 eV, conduction offset +1.79 eV, dipole +0.54 eV and work of separation 1.04 J/m², with a bare ionisation energy of 8.29 eV for Si₃N₄ and N–Zn nearest across (its joined cell's furthest atom, of N, moved 1.22 Å; less sure, for a rearranged joined cell and a rearranged bare slab)"], "bonding": "shortest distance across 1.98 Å (N–Zn, the film's atom first); contacts within 1.17 times their covalent radii and 0.7 Å of both atoms' shortest: N–Zn 4.9 per nm² at 1.98–2.15 Å, Si–S 2.5 per nm² at 2.08 Å", "structure": {"cell_A": [[0.0, 5.37, 0.0], [-7.595, 0.0, 0.0], [0.0, 0.0, 51.84]], "symbols": "Zn S Zn S Zn S Zn S Zn S Zn S Zn S Zn S Zn S Zn S Zn S Zn S Zn S Zn S Zn S Zn S Zn S Zn S Zn S Zn S Si Si N N N N N Si Si Si Si N N N N N N Si Si Si Si N N N N N Si Si Si Si N N N N N Si Si Si Si N N N N N N Si Si Si Si N N N N N Si Si Si Si N N N N N Si Si Si Si N N N N N N Si Si Si Si N N N N N Si Si", "substrate_atoms": 40, "positions_from_the_learned_potential_A": [[-1.9, 3.07, 7.31], [-0.0, 4.12, 6.74], [-3.8, 5.37, 8.68], [-1.9, 1.34, 8.78], [-1.9, 2.7, 10.69], [-3.8, 4.05, 10.64], [-0.0, 5.37, 12.56], [-1.9, 1.34, 12.56], [-1.9, 2.69, 14.46], [-0.0, 4.03, 14.46], [-3.8, 0.0, 16.36], [-1.9, 1.34, 16.36], [-1.9, 2.69, 18.26], [-3.8, 4.03, 18.26], [-3.81, 5.32, 20.25], [-1.93, 1.35, 20.15], [-1.98, 2.84, 21.97], [-3.84, 4.12, 22.29], [-4.58, 4.93, 24.72], [-1.9, 1.15, 23.57], [-5.7, 3.07, 7.31], [-3.8, 4.12, 6.74], [-7.59, 5.37, 8.68], [-5.7, 1.34, 8.78], [-5.7, 2.7, 10.69], [-7.59, 4.05, 10.64], [-3.8, 5.37, 12.56], [-5.7, 1.34, 12.56], [-5.7, 2.69, 14.46], [-3.8, 4.03, 14.46], [0.0, 0.0, 16.36], [-5.7, 1.34, 16.36], [-5.7, 2.69, 18.26], [0.0, 4.03, 18.26], [-0.01, 0.03, 20.1], [-5.68, 1.32, 20.13], [-5.53, 2.59, 22.06], [-7.52, 3.93, 21.92], [-7.38, 0.36, 23.23], [-5.67, 1.47, 24.03], [-1.39, 4.67, 45.1], [-7.34, 1.86, 44.4], [-1.07, 0.93, 44.92], [-0.42, 3.49, 44.53], [-5.88, 1.31, 44.71], [-2.97, 4.82, 44.51], [-3.5, 2.21, 44.16], [-2.47, 1.0, 43.87], [-3.38, 3.65, 43.34], [-0.5, 3.62, 42.74], [-5.06, 1.86, 43.38], [-4.91, 3.5, 42.65], [-7.34, 2.14, 42.57], [-2.07, 0.93, 42.19], [-2.1, 3.66, 42.17], [-7.26, 4.91, 42.13], [-4.78, 0.78, 42.01], [-5.63, 4.68, 41.67], [-0.46, 0.94, 41.62], [-3.37, 0.97, 41.09], [-2.36, 3.66, 40.49], [-3.24, 5.02, 40.02], [-3.29, 2.31, 40.04], [-5.82, 4.4, 39.95], [-0.37, 0.88, 39.9], [-0.91, 3.55, 39.58], [-7.36, 4.76, 39.28], [-4.5, 4.76, 38.92], [-0.7, 2.07, 38.73], [-3.56, 2.08, 38.36], [-4.71, 0.86, 38.06], [-4.16, 3.56, 37.74], [-2.02, 1.71, 37.69], [-7.06, 5.0, 37.59], [-7.05, 2.33, 37.57], [-6.13, 0.99, 37.11], [-7.15, 3.68, 36.53], [-4.25, 3.68, 36.02], [-1.84, 2.04, 36.01], [-1.04, 3.53, 35.72], [-3.43, 2.31, 35.44], [-5.86, 1.0, 35.4], [-5.86, 3.68, 35.4], [-3.43, 4.99, 35.36], [-1.04, 0.84, 35.09], [-1.84, 4.72, 34.8], [-4.25, 0.99, 34.78], [-7.15, 1.0, 34.27], [-6.13, 3.67, 33.69], [-7.05, 5.01, 33.23], [-7.05, 2.32, 33.21], [-2.03, 4.4, 33.11], [-4.16, 0.88, 33.06], [-4.71, 3.55, 32.74], [-3.56, 4.76, 32.44], [-0.7, 4.76, 32.08], [-4.5, 2.07, 31.88], [-7.36, 2.08, 31.52], [-0.91, 0.86, 31.22], [-0.33, 3.59, 30.88], [-5.82, 1.71, 30.85], [-3.28, 4.99, 30.76], [-3.24, 2.33, 30.76], [-2.35, 0.97, 30.3], [-3.35, 3.66, 29.7], [-0.44, 3.63, 29.15], [-5.63, 2.01, 29.15], [-4.8, 3.48, 28.8], [-7.25, 2.21, 28.67], [-2.09, 0.94, 28.62], [-2.06, 3.64, 28.59], [-7.25, 4.8, 28.18], [-4.88, 0.84, 28.2], [-5.24, 4.62, 27.56], [-0.5, 0.94, 28.01], [-3.36, 0.96, 27.45], [-2.48, 3.63, 26.9], [-3.55, 4.86, 26.6], [-3.03, 2.14, 26.31], [-5.9, 4.22, 26.04], [-0.54, 0.8, 26.3], [-1.1, 3.54, 25.85], [-7.47, 4.58, 26.32], [-1.51, 1.91, 25.46]], "relaxed_positions_A": [[-1.9, 3.07, 7.31], [-0.0, 4.12, 6.74], [-3.8, 5.37, 8.68], [-1.9, 1.34, 8.78], [-1.9, 2.7, 10.69], [-3.8, 4.05, 10.64], [0.0, 5.37, 12.56], [-1.9, 1.34, 12.56], [-1.9, 2.69, 14.46], [0.0, 4.03, 14.46], [-3.8, 0.0, 16.36], [-1.9, 1.34, 16.36], [-1.9, 2.69, 18.26], [-3.8, 4.03, 18.26], [-3.81, 5.32, 20.24], [-1.93, 1.34, 20.14], [-1.98, 2.84, 21.97], [-3.84, 4.12, 22.29], [-4.59, 4.92, 24.72], [-1.91, 1.14, 23.57], [-5.7, 3.07, 7.31], [-3.8, 4.12, 6.74], [-7.59, 5.37, 8.68], [-5.7, 1.34, 8.78], [-5.7, 2.7, 10.69], [-7.59, 4.05, 10.64], [-3.8, 5.37, 12.56], [-5.7, 1.34, 12.56], [-5.7, 2.69, 14.46], [-3.8, 4.03, 14.46], [0.0, 0.0, 16.36], [-5.7, 1.34, 16.36], [-5.7, 2.69, 18.26], [0.0, 4.03, 18.26], [-0.01, 0.02, 20.1], [-5.68, 1.32, 20.13], [-5.52, 2.6, 22.05], [-7.52, 3.92, 21.92], [-7.38, 0.35, 23.23], [-5.67, 1.47, 24.03], [-1.39, 4.68, 45.12], [-7.34, 1.86, 44.42], [-1.06, 0.93, 44.94], [-0.42, 3.49, 44.55], [-5.88, 1.32, 44.73], [-2.96, 4.83, 44.53], [-3.5, 2.21, 44.18], [-2.47, 1.0, 43.89], [-3.38, 3.66, 43.36], [-0.5, 3.62, 42.76], [-5.06, 1.87, 43.4], [-4.91, 3.51, 42.67], [-7.34, 2.15, 42.59], [-2.07, 0.94, 42.21], [-2.1, 3.67, 42.19], [-7.26, 4.91, 42.15], [-4.78, 0.79, 42.03], [-5.63, 4.69, 41.69], [-0.46, 0.95, 41.64], [-3.37, 0.98, 41.11], [-2.36, 3.67, 40.51], [-3.24, 5.02, 40.04], [-3.29, 2.32, 40.06], [-5.82, 4.4, 39.97], [-0.36, 0.88, 39.92], [-0.91, 3.55, 39.6], [-7.36, 4.77, 39.3], [-4.5, 4.76, 38.94], [-0.7, 2.08, 38.75], [-3.56, 2.08, 38.38], [-4.71, 0.87, 38.08], [-4.16, 3.57, 37.76], [-2.02, 1.72, 37.71], [-7.05, 5.01, 37.61], [-7.04, 2.34, 37.59], [-6.13, 0.99, 37.13], [-7.14, 3.69, 36.55], [-4.25, 3.69, 36.04], [-1.84, 2.04, 36.03], [-1.04, 3.54, 35.74], [-3.43, 2.31, 35.46], [-5.85, 1.0, 35.42], [-5.85, 3.69, 35.42], [-3.43, 5.0, 35.38], [-1.04, 0.85, 35.11], [-1.84, 4.73, 34.82], [-4.25, 1.0, 34.8], [-7.15, 1.0, 34.29], [-6.13, 3.68, 33.71], [-7.05, 5.02, 33.25], [-7.05, 2.32, 33.23], [-2.02, 4.4, 33.13], [-4.16, 0.88, 33.08], [-4.71, 3.55, 32.76], [-3.56, 4.77, 32.46], [-0.7, 4.76, 32.1], [-4.5, 2.08, 31.9], [-7.36, 2.08, 31.54], [-0.91, 0.87, 31.24], [-0.32, 3.6, 30.89], [-5.82, 1.72, 30.87], [-3.28, 5.0, 30.78], [-3.24, 2.34, 30.77], [-2.35, 0.98, 30.32], [-3.35, 3.67, 29.71], [-0.44, 3.63, 29.16], [-5.62, 2.01, 29.17], [-4.8, 3.48, 28.81], [-7.24, 2.21, 28.68], [-2.08, 0.95, 28.64], [-2.06, 3.65, 28.6], [-7.24, 4.81, 28.18], [-4.87, 0.83, 28.22], [-5.25, 4.62, 27.57], [-0.5, 0.95, 28.02], [-3.36, 0.96, 27.46], [-2.48, 3.64, 26.9], [-3.56, 4.87, 26.6], [-3.03, 2.14, 26.32], [-5.9, 4.22, 26.03], [-0.54, 0.81, 26.31], [-1.1, 3.55, 25.84], [-7.47, 4.59, 26.32], [-1.51, 1.92, 25.46]], "largest_force_eV_per_A": 0.018}, "notes_on_the_results": {"warnings": ["Alone, the slab of Si₃N₄ has states deep in its gap, as a face that isn't fully reconstructed does. Its bare levels, the dipole and the work may therefore be far from a real surface's, and so may the line-up where the crystals hardly bond."]}, "run_times": ["structure search with the learned potential PET-MAD and D3 (124 atoms): 566 s on 16 vCPUs (AMD EPYC).", "r²SCAN+rVV10 potentials and edges of a bulk crystal in our DFT code, 2 runs (2 to 28 atoms): 4 to 8 s each on 16 vCPUs (AMD EPYC).", "HSE06 band edges of a bulk crystal in our DFT code, 2 runs (2 to 28 atoms): 9 to 12 s each on 16 vCPUs (AMD EPYC, Intel Xeon).", "r²SCAN+rVV10 relaxation of a slab in our DFT code, 5 runs (40 to 124 atoms): 53 to 277 s each on 16 vCPUs (Intel Xeon).", "r²SCAN+rVV10 single point of a slab in our DFT code, 5 runs (40 to 124 atoms): 25 to 86 s each on 16 vCPUs (AMD EPYC)."]}